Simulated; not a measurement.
{"material": "Cmce P(010) on P4₂/mnm MgTa₂O₆(101)", "family": "junctions of semiconductors and insulators", "design": {"substrate": "MgTa2O6", "film": "P", "fit": 1}, "method": "One abrupt interface between two stoichiometric slabs in vacuum, at 0 K, with the film strained to the substrate. Indices are on the axes of each space group's standard setting. Each crystal was relaxed beforehand in r²SCAN+rVV10 in VASP. The learned potential PET-MAD ranked its faces and endings, and with D3 chose the arrangement, and but for magnetic metals and some other magnets set the film's thinning and inner displacements and each slab's far face, which DFT holds as they are. r²SCAN+rVV10 in our DFT code (PAW, 480 eV, dipole correction) relaxed up to 6 Å on each side of the interface, and the same atoms of each slab alone, for up to three pairs of endings. The values are those of the pair with the highest work of separation less the cost of its two cuts, which is the potential's less what the bare slabs gain in DFT. Band edges are those of the unstrained bulk crystals in HSE06, plus any spin–orbit shift from r²SCAN in VASP, lined up by the atoms' potentials in each slab's middle, and followed to the interface along any field there.", "check_against_measurements": {"summary": "The valence offsets were compared with published measurements on 103 pairs, whatever face was measured, and the conduction offsets on 40, many of them derived from measured gaps. They were 0.91 and 0.93 eV off (root mean square). Half of the valence offsets were within 0.38 eV, but 19 missed by over 1 eV, and the worst by 3.9 eV. Sorted afterwards, those with a face that is said to be made neutral by a partly filled plane, or with a warning of a field, did no better than predicting no change, and those with a gap of over 6 eV were about 1.2 eV off. The work and the dipole are unchecked. About a fifth of the library was added after this comparison: most of its magnets, ordered alloys and semimetals, every crystal of over 24 atoms, and those with Pr, Nd or a noble gas.", "properties": {"valence offset": {"bar": "missed, with a mean error in a change of 0.92 eV, against a bar of 0.35 and 1.76 for predicting no change", "least_change_taken_as_resolved": "0.95 eV"}, "conduction offset": {"bar": "missed, with a mean error in a change of 0.70 eV, against a bar of 0.35 and 1.42 for predicting no change", "least_change_taken_as_resolved": "0.95 eV"}}}, "known_limit": "Our DFT code often warns that a k-mesh, which is shifted off Γ, lacks the crystal's symmetry. For 107 bulk crystals with that warning, the HSE06 gaps were within 0.1 eV of VASP's. Its effect on the slabs is untested.", "warnings": ["Nothing tests how far the two crystals would react in time, or whether this interface could be grown. Other faces, endings or oxygen contents can give very different values."], "caution": "Some of these results are doubtful; see the notes after them.", "substrate": {"formula": "MgTa2O6", "space_group": "P4_2/mnm", "lattice_lengths_A": [4.706, 4.706, 9.176], "face": "(101)", "cells_in_the_ending": 1, "outer_planes_before_relaxing": "MgO₂, Ta₂O₄ at 1.5 Å, Ta₂O₄ at 2.9 Å (the cut goes through a plane of Mg₂O₄, and leaves it partly filled, with MgO₂)", "on_the_relaxed_bare_face": "each element's outermost atom lies at a depth of 0.0 Å for O, 0.4 Å for Mg and 1.5 Å for Ta", "hse06_gap_eV": 4.44, "r2scan_rvv10_gap_without_spin_orbit_coupling_eV": 3.41, "spin_orbit_coupling_included": true, "bare_ionisation_energy_eV": 7.89, "bare_electron_affinity_eV": 3.44}, "film": {"formula": "P", "space_group": "Cmce", "lattice_lengths_A": [3.287, 10.659, 4.484], "face": "(010)", "cells_in_the_ending": 1, "outer_planes_before_relaxing": "P₂, P₂ at 2.1 Å", "note": "The lattice lengths are the unstrained crystal's, and the bare levels the strained film's.", "hse06_gap_eV": 0.39, "r2scan_rvv10_gap_without_spin_orbit_coupling_eV": 0.01, "spin_orbit_coupling_included": false, "bare_ionisation_energy_eV": 4.85, "bare_electron_affinity_eV": 4.46}, "fit": "3 cells of P(010) on 1 of MgTa₂O₆(101), with [001] along [010], in 48.5 Å² and 150 atoms; the film is strained by +5.0% and +4.6% in the plane and −1.7% along its normal", "values": {"valence_offset_eV": 2.76, "conduction_offset_eV": -1.29, "work_of_separation_J_per_m2": 0.29, "shortest_distance_across_A": 2.83, "interface_dipole_eV": -0.28, "alignment": "straddling (type I), with the lower conduction edge in P and the higher valence edge in P"}, "standard_errors": {}, "definitions": {"valence_offset_eV": "The film's valence edge less the substrate's.", "conduction_offset_eV": "The film's conduction edge less the substrate's.", "work_of_separation_J_per_m2": "The energy to part the interface into two relaxed slabs, with the film still strained.", "shortest_distance_across_A": "The shortest distance between an atom of the substrate and one of the film.", "interface_dipole_eV": "How far joining raises the film's levels against the substrate's, from where a common vacuum level puts them."}, "search": ["the learned potential PET-MAD, with D3's dispersion, relaxed 32 placings, and has a work of separation of 0.30 J/m² for this one", "MgTa₂O₆ ends, before relaxing and in one cell of its face, in MgO₂, Ta₂O₄ at 1.5 Å, Ta₂O₄ at 2.9 Å (the cut goes through a plane of Mg₂O₄, and leaves it partly filled, with MgO₂)", "P ends, before relaxing and in one cell of its face, in P₂, P₂ at 2.1 Å"], "other_endings": [], "bonding": "shortest distance across 2.83 Å (P–O, the film's atom first); contacts within 1.17 times their covalent radii and 0.7 Å of both atoms' shortest: P–Mg 2.1 per nm² at 2.89 Å", "structure": {"cell_A": [[4.706, 0.0, 0.0], [0.0, 10.312, 0.0], [0.0, 0.0, 60.48]], "symbols": "O Mg O O O Ta Ta O O O O Ta Ta O O O O Mg Mg O O O O Ta Ta O O O O Ta Ta O O O O Mg Mg O O O O Ta Ta O O O O Ta Ta O O O O Mg Mg O O O O Ta Ta O O O O Ta Ta O O O O Mg Mg O O O O Ta Ta O O O O Ta Ta O O O Mg O P P P P P P P P P P P P P P P P P P P P P P P P P P P P P P P P P P P P P P P P P P P P P P P P P P P P P P P P P P P P", "substrate_atoms": 90, "positions_from_the_learned_potential_A": [[4.17, 10.28, 6.91], [0.15, 1.8, 7.32], [1.29, 3.39, 7.1], [3.35, 2.4, 8.48], [3.88, 7.61, 8.26], [4.54, 9.39, 8.46], [2.14, 4.16, 8.53], [1.37, 5.85, 8.54], [1.13, 0.64, 8.66], [3.34, 10.02, 9.75], [3.77, 4.89, 9.46], [0.02, 6.63, 9.73], [2.4, 1.44, 9.87], [1.37, 3.18, 9.96], [1.0, 8.35, 9.82], [3.75, 2.05, 11.16], [3.34, 7.14, 11.1], [4.66, 3.93, 11.24], [2.32, 8.99, 11.23], [0.97, 5.75, 11.29], [1.41, 0.57, 11.36], [3.24, 4.54, 12.52], [3.81, 9.69, 12.52], [0.0, 1.16, 12.61], [2.35, 6.31, 12.61], [1.4, 8.03, 12.8], [0.95, 2.88, 12.8], [3.3, 1.85, 13.83], [3.76, 7.01, 13.83], [0.0, 8.73, 14.02], [2.35, 3.57, 14.02], [1.46, 5.35, 14.11], [0.9, 0.2, 14.11], [3.76, 4.16, 15.3], [3.3, 9.31, 15.3], [0.0, 6.02, 15.41], [2.35, 0.86, 15.41], [0.95, 7.88, 15.52], [1.4, 2.72, 15.52], [3.25, 6.68, 16.7], [3.81, 1.53, 16.7], [0.0, 3.3, 16.8], [2.35, 8.46, 16.8], [1.4, 10.18, 16.99], [0.95, 5.02, 16.99], [3.3, 4.0, 18.02], [3.76, 9.16, 18.02], [0.0, 0.57, 18.2], [2.35, 5.72, 18.2], [1.46, 7.5, 18.3], [0.9, 2.34, 18.3], [3.76, 6.3, 19.48], [3.3, 1.15, 19.48], [0.0, 8.16, 19.6], [2.35, 3.01, 19.6], [0.95, 10.03, 19.71], [1.4, 4.87, 19.71], [3.25, 8.83, 20.89], [3.81, 3.67, 20.89], [0.0, 5.45, 20.99], [2.35, 0.3, 20.99], [1.4, 2.01, 21.17], [0.95, 7.17, 21.17], [3.3, 6.15, 22.21], [3.76, 0.99, 22.21], [4.7, 2.71, 22.43], [2.37, 7.87, 22.36], [1.46, 9.64, 22.48], [0.88, 4.49, 22.5], [3.76, 8.44, 23.65], [3.32, 3.29, 23.72], [4.67, 0.02, 23.75], [2.3, 5.1, 23.76], [0.98, 1.88, 23.93], [1.41, 6.99, 23.85], [3.35, 0.66, 25.16], [3.74, 5.84, 25.01], [0.05, 7.58, 25.13], [2.38, 2.39, 25.28], [1.45, 4.14, 25.55], [0.98, 9.33, 25.25], [3.49, 8.38, 26.38], [3.77, 3.14, 26.44], [4.5, 4.86, 26.44], [2.2, 9.94, 26.51], [1.58, 1.41, 26.78], [0.98, 6.62, 26.55], [3.58, 5.58, 27.86], [2.48, 7.21, 27.75], [1.76, 9.08, 28.07], [4.35, 8.98, 53.57], [2.91, 7.26, 53.56], [0.56, 8.97, 51.53], [2.0, 7.26, 51.52], [4.39, 7.25, 48.35], [2.93, 8.97, 48.34], [0.58, 7.25, 46.28], [2.04, 8.96, 46.27], [4.39, 8.97, 43.11], [2.93, 7.25, 43.1], [0.58, 8.96, 41.04], [2.04, 7.25, 41.04], [4.39, 7.25, 37.87], [2.93, 8.97, 37.86], [0.58, 7.25, 35.81], [2.04, 8.96, 35.8], [4.32, 8.96, 32.62], [2.86, 7.25, 32.6], [0.47, 8.98, 30.55], [1.9, 7.23, 30.57], [4.35, 2.1, 53.57], [2.91, 0.38, 53.56], [0.56, 2.1, 51.53], [2.0, 0.38, 51.52], [4.39, 0.38, 48.35], [2.93, 2.09, 48.34], [0.58, 0.37, 46.28], [2.04, 2.09, 46.27], [4.39, 2.1, 43.11], [2.93, 0.37, 43.1], [0.58, 2.09, 41.04], [2.04, 0.37, 41.04], [4.39, 0.38, 37.87], [2.93, 2.09, 37.86], [0.58, 0.37, 35.81], [2.04, 2.09, 35.8], [4.31, 2.08, 32.63], [2.85, 0.36, 32.63], [0.51, 2.09, 30.58], [1.96, 0.38, 30.58], [4.35, 5.54, 53.57], [2.91, 3.82, 53.56], [0.56, 5.54, 51.53], [2.0, 3.82, 51.52], [4.39, 3.81, 48.35], [2.93, 5.53, 48.34], [0.58, 3.81, 46.28], [2.04, 5.53, 46.27], [4.39, 5.53, 43.11], [2.93, 3.81, 43.1], [0.58, 5.53, 41.04], [2.04, 3.81, 41.04], [4.39, 3.81, 37.87], [2.93, 5.53, 37.86], [0.58, 3.81, 35.81], [2.04, 5.53, 35.8], [4.3, 5.52, 32.66], [2.85, 3.79, 32.64], [0.48, 5.5, 30.62], [1.96, 3.81, 30.59]], "relaxed_positions_A": [[4.17, 10.28, 6.91], [0.15, 1.8, 7.32], [1.29, 3.39, 7.1], [3.35, 2.4, 8.48], [3.88, 7.61, 8.26], [4.54, 9.39, 8.46], [2.14, 4.16, 8.53], [1.37, 5.85, 8.54], [1.13, 0.64, 8.66], [3.34, 10.02, 9.75], [3.77, 4.89, 9.46], [0.02, 6.63, 9.73], [2.4, 1.44, 9.87], [1.37, 3.18, 9.96], [1.0, 8.35, 9.82], [3.75, 2.05, 11.16], [3.34, 7.14, 11.1], [4.66, 3.93, 11.24], [2.32, 8.99, 11.23], [0.97, 5.75, 11.29], [1.41, 0.57, 11.36], [3.24, 4.54, 12.52], [3.81, 9.69, 12.52], [0.0, 1.16, 12.61], [2.35, 6.31, 12.61], [1.4, 8.03, 12.8], [0.95, 2.88, 12.8], [3.3, 1.85, 13.83], [3.76, 7.01, 13.83], [0.0, 8.73, 14.02], [2.35, 3.57, 14.02], [1.46, 5.35, 14.11], [0.9, 0.2, 14.11], [3.76, 4.16, 15.3], [3.3, 9.31, 15.3], [0.0, 6.02, 15.41], [2.35, 0.86, 15.41], [0.95, 7.88, 15.52], [1.4, 2.72, 15.52], [3.25, 6.68, 16.7], [3.81, 1.53, 16.7], [0.0, 3.3, 16.8], [2.35, 8.46, 16.8], [1.4, 10.18, 16.99], [0.95, 5.02, 16.99], [3.3, 4.0, 18.02], [3.76, 9.16, 18.02], [0.0, 0.57, 18.2], [2.35, 5.72, 18.2], [1.46, 7.5, 18.3], [0.9, 2.34, 18.3], [3.76, 6.3, 19.48], [3.3, 1.15, 19.48], [0.0, 8.16, 19.6], [2.35, 3.01, 19.6], [0.95, 10.03, 19.71], [1.4, 4.87, 19.71], [3.25, 8.83, 20.89], [3.81, 3.67, 20.89], [0.0, 5.45, 20.99], [2.35, 0.3, 20.99], [1.4, 2.01, 21.17], [0.95, 7.17, 21.17], [3.3, 6.15, 22.21], [3.76, 0.99, 22.21], [4.7, 2.71, 22.43], [2.36, 7.87, 22.37], [1.46, 9.64, 22.48], [0.88, 4.5, 22.5], [3.76, 8.45, 23.66], [3.32, 3.29, 23.71], [4.68, 0.03, 23.76], [2.31, 5.11, 23.77], [0.99, 1.89, 23.92], [1.41, 7.0, 23.86], [3.36, 0.68, 25.16], [3.75, 5.84, 25.04], [0.04, 7.59, 25.14], [2.38, 2.42, 25.29], [1.45, 4.15, 25.53], [1.0, 9.33, 25.25], [3.5, 8.39, 26.39], [3.77, 3.17, 26.44], [4.51, 4.89, 26.48], [2.21, 9.96, 26.52], [1.56, 1.43, 26.76], [0.99, 6.63, 26.55], [3.58, 5.61, 27.88], [2.48, 7.24, 27.78], [1.76, 9.11, 28.07], [4.29, 8.96, 53.68], [2.85, 7.24, 53.67], [0.5, 8.96, 51.64], [1.95, 7.24, 51.63], [4.33, 7.24, 48.46], [2.87, 8.95, 48.45], [0.52, 7.23, 46.39], [1.98, 8.95, 46.38], [4.33, 8.96, 43.22], [2.87, 7.23, 43.21], [0.52, 8.95, 41.16], [1.98, 7.23, 41.15], [4.33, 7.24, 37.98], [2.87, 8.95, 37.97], [0.52, 7.23, 35.92], [1.98, 8.95, 35.91], [4.3, 8.96, 32.66], [2.84, 7.24, 32.65], [0.44, 8.97, 30.58], [1.88, 7.22, 30.61], [4.29, 2.09, 53.68], [2.85, 0.37, 53.67], [0.5, 2.09, 51.64], [1.95, 0.37, 51.63], [4.33, 0.36, 48.46], [2.87, 2.08, 48.45], [0.52, 0.36, 46.39], [1.98, 2.08, 46.38], [4.33, 2.08, 43.22], [2.87, 0.36, 43.21], [0.52, 2.08, 41.16], [1.98, 0.36, 41.15], [4.33, 0.36, 37.98], [2.87, 2.08, 37.97], [0.52, 0.36, 35.92], [1.98, 2.08, 35.91], [4.28, 2.07, 32.67], [2.81, 0.36, 32.67], [0.47, 2.08, 30.59], [1.94, 0.38, 30.59], [4.29, 5.53, 53.68], [2.85, 3.81, 53.67], [0.5, 5.52, 51.64], [1.95, 3.8, 51.63], [4.33, 3.8, 48.46], [2.87, 5.52, 48.45], [0.52, 3.79, 46.39], [1.98, 5.51, 46.38], [4.33, 5.52, 43.22], [2.87, 3.8, 43.21], [0.52, 5.51, 41.16], [1.98, 3.8, 41.15], [4.33, 3.8, 37.98], [2.87, 5.52, 37.97], [0.52, 3.79, 35.92], [1.98, 5.51, 35.91], [4.27, 5.51, 32.7], [2.81, 3.79, 32.67], [0.46, 5.49, 30.64], [1.93, 3.79, 30.6]], "largest_force_eV_per_A": 0.063}, "notes_on_the_results": {"warnings": ["MgTa₂O₆'s bare levels, and so the dipole, are those of its partly filled plane, and may be far from a real surface's. So may the line-up, where the crystals hardly bond.", "r²SCAN all but closes P's gap, so its edges are less sure."]}, "run_times": ["structure search with the learned potential PET-MAD and D3 (150 atoms): 481 s on 16 vCPUs (AMD EPYC).", "r²SCAN+rVV10 potentials and edges of a bulk crystal in our DFT code, 2 runs (4 to 18 atoms): 6 to 7 s each on 16 vCPUs (AMD EPYC).", "HSE06 band edges of a bulk crystal in our DFT code, 2 runs (4 to 18 atoms): 7 to 15 s each on 16 vCPUs (AMD EPYC, Intel Xeon).", "r²SCAN+rVV10 relaxation of a slab in our DFT code, 3 runs (60 to 150 atoms): 117 to 632 s each on 16 vCPUs (Intel Xeon).", "r²SCAN+rVV10 single point of a slab in our DFT code, 3 runs (60 to 150 atoms): 30 to 347 s each on 16 vCPUs (Intel Xeon)."]}